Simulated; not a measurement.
{"formula": "CaSb", "space_group": "P-62m", "property": "Bader charges", "method": {"name": "r²SCAN+rVV10, with Bader's analysis of the density", "program": "our DFT code", "known_error": "In our tests on over 100 crystals, our DFT code's and VASP's mean charges of an element differed by 0.01 e in the median, and by about 0.3 e at most, in perchlorates, where our DFT code's match a calculation with all the electrons."}, "notes": ["A Bader charge is not an oxidation state: in a salt it's usually smaller, and in an alloy it also counts how the atoms share the space.", "Our own script averages the atoms' charges, and gives any maximum of the density on a bond between two like atoms of a non-metal or metalloid to those atoms.", "Electrons between the atoms, as in an electride, count as an atom's unless the density has a maximum there.", "The values leave out spin–orbit coupling."], "values": {"mean_charges_e": {"Ca": 1.41, "Sb": -1.41}, "mean_basin_volumes_Å3": {"Ca": 15.7, "Sb": 48.6}}, "structure": {"cell": {"a": 8.354, "c": 6.381}, "sites": [["Ca", "3f", 0.3252, 0, 0], ["Ca", "3g", 0.6552, 0, 0.5], ["Sb", "2e", 0, 0, 0.2723], ["Sb", "4h", "1/3", "2/3", 0.2391]], "relaxed_in": "r²SCAN+rVV10", "starting_structure": "a guess, made by putting other elements into another crystal's structure, and relaxing or resizing it with learned potentials"}, "ground_state": {"method": "r²SCAN+rVV10", "program": "our DFT code", "energy_above_hull_meV_per_atom": 0, "magnetic_order": "none"}, "run_times": {"this_property": ["Our DFT code, r²SCAN+rVV10 single point with Bader charges (12 atoms, 288 k-points): 59 s on 4 vCPUs (AMD EPYC)."]}}